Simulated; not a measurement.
{"material": "Pnma LaLuO₃(100) on I4mm BaSrTi₂O₆(100) [perovskite (110)]", "family": "junctions of semiconductors and insulators", "design": {"substrate": "BaSrTi2O6", "film": "LaLuO3", "fit": 1}, "method": "One abrupt interface between two stoichiometric slabs in vacuum, at 0 K, with the film strained to the substrate. Indices are on the axes of each space group's standard setting. Each crystal was relaxed beforehand in r²SCAN+rVV10 in VASP. The learned potential PET-MAD ranked its faces and endings, and with D3 chose the arrangement, and but for magnetic metals and some other magnets set the film's thinning and inner displacements and each slab's far face, which DFT holds as they are. r²SCAN+rVV10 in our DFT code (PAW, 480 eV, dipole correction) relaxed up to 6 Å on each side of the interface, and the same atoms of each slab alone, for up to three pairs of endings. The values are those of the pair with the highest work of separation less the cost of its two cuts, which is the potential's less what the bare slabs gain in DFT. Band edges are those of the unstrained bulk crystals in HSE06, plus any spin–orbit shift from r²SCAN in VASP, lined up by the atoms' potentials in each slab's middle, and followed to the interface along any field there.", "check_against_measurements": {"summary": "The valence offsets were compared with published measurements on 103 pairs, whatever face was measured, and the conduction offsets on 40, many of them derived from measured gaps. They were 0.91 and 0.93 eV off (root mean square). Half of the valence offsets were within 0.38 eV, but 19 missed by over 1 eV, and the worst by 3.9 eV. Sorted afterwards, those with a face that is said to be made neutral by a partly filled plane, or with a warning of a field, did no better than predicting no change, and those with a gap of over 6 eV were about 1.2 eV off. The work and the dipole are unchecked. About a fifth of the library was added after this comparison: most of its magnets, ordered alloys and semimetals, every crystal of over 24 atoms, and those with Pr, Nd or a noble gas.", "properties": {"valence offset": {"bar": "missed, with a mean error in a change of 0.92 eV, against a bar of 0.35 and 1.76 for predicting no change", "least_change_taken_as_resolved": "0.95 eV"}, "conduction offset": {"bar": "missed, with a mean error in a change of 0.70 eV, against a bar of 0.35 and 1.42 for predicting no change", "least_change_taken_as_resolved": "0.95 eV"}}}, "known_limit": "Where our DFT code holds a lanthanide's 4f shell in the core, it uses pslibrary's PAW files with an added f projector. That projector was set by agreement with VASP, so a repeat in VASP isn't wholly independent. Our DFT code often warns that a k-mesh, which is shifted off Γ, lacks the crystal's symmetry. For 107 bulk crystals with that warning, the HSE06 gaps were within 0.1 eV of VASP's. Its effect on the slabs is untested.", "warnings": ["The 4f electrons of Lu are held in the core, as for a trivalent atom, by pslibrary's PAW files with an added f projector that was set by agreement with VASP.", "BaSrTi₂O₆ is a small ordered cell, which stands for a crystal whose mixed atoms are usually disordered. Its gap and band edges may differ from a random one's by a few tenths of an eV.", "Nothing tests how far the two crystals would react in time, or whether this interface could be grown. Other faces, endings or oxygen contents can give very different values."], "caution": "Some of these results are doubtful; see the notes after them.", "substrate": {"formula": "BaSrTi2O6", "space_group": "I4mm", "lattice_lengths_A": [5.577, 5.577, 7.928], "face": "(100)", "cells_in_the_ending": 1, "outer_planes_before_relaxing": "O₂, BaSrTi₂O₂ at 1.4 Å, O₄ at 2.8 Å (the cut goes through a plane of O₄, and leaves it partly filled, with O₂)", "on_the_relaxed_bare_face": "each element's outermost atom lies at a depth of 0.0 Å for O, 0.9 Å for Ba, 1.1 Å for Sr and 1.2 Å for Ti", "hse06_gap_eV": 3.31, "r2scan_rvv10_gap_without_spin_orbit_coupling_eV": 2.23, "spin_orbit_coupling_included": true, "bare_ionisation_energy_eV": 7.02, "bare_electron_affinity_eV": 3.72}, "film": {"formula": "LaLuO3", "space_group": "Pnma", "lattice_lengths_A": [5.956, 8.295, 5.778], "face": "(100)", "cells_in_the_ending": 1, "outer_planes_before_relaxing": "O₂, LaLu₂O at 1.0 Å, LaO at 1.5 Å, O₂ at 2.3 Å", "on_the_relaxed_bare_face": "each element's outermost atom lies at a depth of 0.0 Å for O, 0.6 Å for La and 0.9 Å for Lu", "note": "The lattice lengths are the unstrained crystal's, and the bare levels the strained film's.", "hse06_gap_eV": 6.56, "r2scan_rvv10_gap_without_spin_orbit_coupling_eV": 5.11, "spin_orbit_coupling_included": true, "bare_ionisation_energy_eV": 6.8, "bare_electron_affinity_eV": 0.24}, "fit": "1 cell of LaLuO₃(100) on 1 of BaSrTi₂O₆(100), with [001] along [010], in 44.2 Å² and 140 atoms; the film is strained by −3.5% and −4.4% in the plane and +3.5% along its normal", "values": {"valence_offset_eV": -0.32, "conduction_offset_eV": 2.93, "work_of_separation_J_per_m2": 2.77, "shortest_distance_across_A": 1.98, "interface_dipole_eV": -0.55, "alignment": "straddling (type I), with the lower conduction edge in BaSrTi₂O₆ and the higher valence edge in BaSrTi₂O₆"}, "standard_errors": {}, "definitions": {"valence_offset_eV": "The film's valence edge less the substrate's.", "conduction_offset_eV": "The film's conduction edge less the substrate's.", "work_of_separation_J_per_m2": "The energy to part the interface into two relaxed slabs, with the film still strained.", "shortest_distance_across_A": "The shortest distance between an atom of the substrate and one of the film.", "interface_dipole_eV": "How far joining raises the film's levels against the substrate's, from where a common vacuum level puts them."}, "search": ["the learned potential PET-MAD, with D3's dispersion, relaxed 32 placings, and has a work of separation of 2.80 J/m² for this one", "BaSrTi₂O₆ ends, before relaxing and in one cell of its face, in O₂, BaSrTi₂O₂ at 1.4 Å, O₄ at 2.8 Å (the cut goes through a plane of O₄, and leaves it partly filled, with O₂)", "LaLuO₃ ends, before relaxing and in one cell of its face, in O₂, LaLu₂O at 1.0 Å, LaO at 1.5 Å, O₂ at 2.3 Å", "BaSrTi₂O₆'s indices are on its ordered cell's axes, and its (100) is the (110) face of its parent perovskite"], "other_endings": [], "bonding": "shortest distance across 1.98 Å (O–Ti, the film's atom first); contacts within 1.17 times their covalent radii and 0.7 Å of both atoms' shortest: O–Ti 4.5 per nm² at 1.98–1.99 Å, Lu–O 4.5 per nm² at 2.18 Å, La–O 6.8 per nm² at 2.56–2.57 Å, O–Ba 2.3 per nm² at 2.79 Å", "structure": {"cell_A": [[5.577, 0.0, 0.0], [0.0, 7.928, 0.0], [0.0, 0.0, 53.76]], "symbols": "O O Ba Sr Ti Ti O O O O O O Ba Sr Ti Ti O O O O O O Ba Sr Ti Ti O O O O O O Ba Sr Ti Ti O O O O O O Ba Sr Ti Ti O O O O O O Ba Sr Ti Ti O O O O O O Ba Sr Ti Ti O O O O O O La O Lu Lu O La O O O O La O Lu Lu O La O O O O La O Lu Lu O La O O O O La O Lu Lu O La O O O O La O Lu Lu O La O O O O La O Lu Lu O La O O O O La O Lu Lu O La O O", "substrate_atoms": 70, "positions_from_the_learned_potential_A": [[1.21, 2.05, 6.81], [4.34, 5.78, 6.81], [5.57, 7.88, 7.74], [5.55, 3.92, 7.98], [3.04, 5.9, 7.98], [2.51, 1.96, 7.97], [2.77, 7.87, 7.86], [2.8, 3.89, 7.97], [4.06, 5.95, 9.47], [1.21, 5.86, 9.17], [1.5, 1.87, 9.46], [4.34, 1.91, 9.19], [2.77, 3.93, 10.74], [2.8, 7.92, 10.73], [5.52, 1.98, 10.7], [0.05, 5.98, 10.69], [5.57, 3.87, 10.69], [0.02, 7.84, 10.71], [1.4, 1.91, 12.1], [4.18, 1.91, 12.1], [4.19, 5.87, 12.11], [1.39, 5.87, 12.11], [0.0, 7.89, 13.5], [0.0, 3.95, 13.5], [2.79, 5.95, 13.5], [2.79, 1.98, 13.5], [2.79, 7.84, 13.5], [2.79, 3.88, 13.5], [4.19, 5.87, 14.89], [1.39, 5.87, 14.89], [1.4, 1.91, 14.9], [4.18, 1.91, 14.9], [2.79, 3.93, 16.29], [2.79, 7.92, 16.29], [0.0, 1.98, 16.29], [0.0, 5.95, 16.29], [0.0, 3.88, 16.29], [0.0, 7.84, 16.29], [1.4, 1.91, 17.68], [4.18, 1.91, 17.68], [4.19, 5.87, 17.68], [1.39, 5.87, 17.68], [0.0, 7.89, 19.08], [0.0, 3.95, 19.08], [2.79, 5.95, 19.08], [2.79, 1.98, 19.08], [2.79, 7.84, 19.08], [2.79, 3.88, 19.08], [4.18, 5.9, 20.5], [1.39, 5.86, 20.46], [1.39, 1.92, 20.47], [4.18, 1.89, 20.5], [2.8, 3.93, 21.86], [2.78, 7.9, 21.88], [5.58, 1.96, 21.84], [0.0, 5.96, 21.85], [5.56, 3.88, 21.85], [0.06, 7.85, 21.88], [1.44, 1.96, 23.22], [4.23, 1.86, 23.31], [4.23, 5.94, 23.32], [1.44, 5.84, 23.22], [5.54, 7.88, 24.69], [0.01, 3.92, 24.44], [2.74, 5.92, 24.66], [2.74, 1.91, 24.66], [2.65, 7.87, 24.61], [3.09, 3.9, 24.7], [1.31, 5.51, 25.87], [1.31, 2.3, 25.87], [2.04, 2.07, 46.95], [2.04, 5.75, 46.95], [2.8, 7.87, 46.39], [4.94, 3.91, 46.51], [0.15, 5.78, 46.0], [0.14, 2.03, 45.99], [0.5, 7.87, 45.93], [2.82, 3.91, 45.8], [3.93, 1.43, 44.81], [3.93, 6.38, 44.81], [1.04, 2.36, 44.13], [1.04, 5.45, 44.13], [5.48, 7.87, 43.39], [3.52, 3.91, 43.32], [2.83, 5.89, 42.98], [2.83, 1.93, 42.98], [2.13, 7.87, 42.67], [0.12, 3.91, 42.55], [4.56, 1.44, 41.75], [4.56, 6.37, 41.75], [1.77, 2.41, 41.09], [1.77, 5.41, 41.09], [2.92, 7.87, 40.26], [4.93, 3.91, 40.21], [0.04, 5.89, 39.88], [0.04, 1.93, 39.88], [0.72, 7.87, 39.56], [2.73, 3.91, 39.51], [3.88, 1.44, 38.67], [3.88, 6.37, 38.67], [1.09, 2.41, 38.01], [1.09, 5.41, 38.01], [5.52, 7.87, 37.17], [3.5, 3.91, 37.12], [2.82, 5.89, 36.8], [2.82, 1.93, 36.8], [2.14, 7.87, 36.48], [0.13, 3.91, 36.43], [4.56, 1.44, 35.59], [4.56, 6.37, 35.59], [1.77, 2.41, 34.93], [1.77, 5.41, 34.93], [2.92, 7.87, 34.09], [4.93, 3.91, 34.04], [0.04, 5.89, 33.72], [0.04, 1.93, 33.72], [0.72, 7.87, 33.4], [2.73, 3.91, 33.34], [3.88, 1.44, 32.51], [3.88, 6.37, 32.51], [1.09, 2.39, 31.86], [1.09, 5.42, 31.86], [5.53, 7.87, 30.99], [3.51, 3.91, 30.98], [2.83, 5.9, 30.63], [2.83, 1.92, 30.63], [2.15, 7.87, 30.26], [0.14, 3.91, 30.25], [4.55, 1.46, 29.43], [4.56, 6.36, 29.44], [1.76, 2.41, 28.82], [1.76, 5.4, 28.82], [2.91, 7.87, 27.84], [5.0, 3.91, 27.88], [0.05, 5.91, 27.59], [0.05, 1.91, 27.59], [0.71, 7.87, 27.39], [2.76, 3.91, 27.22], [3.88, 1.68, 26.31], [3.88, 6.13, 26.31]], "relaxed_positions_A": [[1.21, 2.05, 6.81], [4.34, 5.78, 6.81], [5.57, 7.88, 7.74], [5.55, 3.92, 7.98], [3.04, 5.9, 7.98], [2.51, 1.96, 7.97], [2.77, 7.87, 7.86], [2.8, 3.89, 7.97], [4.06, 5.95, 9.47], [1.21, 5.86, 9.17], [1.5, 1.87, 9.46], [4.34, 1.91, 9.19], [2.77, 3.93, 10.74], [2.8, 7.92, 10.73], [5.52, 1.98, 10.7], [0.05, 5.98, 10.69], [5.57, 3.87, 10.69], [0.02, 7.84, 10.71], [1.4, 1.91, 12.1], [4.18, 1.91, 12.1], [4.19, 5.87, 12.11], [1.39, 5.87, 12.11], [0.0, 7.89, 13.5], [0.0, 3.95, 13.5], [2.79, 5.95, 13.5], [2.79, 1.98, 13.5], [2.79, 7.84, 13.5], [2.79, 3.88, 13.5], [4.19, 5.87, 14.89], [1.39, 5.87, 14.89], [1.4, 1.91, 14.9], [4.18, 1.91, 14.9], [2.79, 3.93, 16.29], [2.79, 7.92, 16.29], [0.0, 1.98, 16.29], [0.0, 5.95, 16.29], [0.0, 3.88, 16.29], [0.0, 7.84, 16.29], [1.4, 1.91, 17.68], [4.18, 1.91, 17.68], [4.19, 5.87, 17.68], [1.39, 5.87, 17.68], [0.0, 7.89, 19.08], [0.0, 3.95, 19.08], [2.79, 5.95, 19.08], [2.79, 1.98, 19.08], [2.79, 7.84, 19.08], [2.79, 3.88, 19.08], [4.18, 5.89, 20.48], [1.38, 5.86, 20.45], [1.39, 1.92, 20.45], [4.17, 1.89, 20.49], [2.8, 3.93, 21.86], [2.78, 7.91, 21.87], [5.58, 1.97, 21.85], [0.01, 5.96, 21.86], [5.56, 3.87, 21.84], [0.05, 7.85, 21.86], [1.43, 1.96, 23.21], [4.23, 1.86, 23.29], [4.22, 5.93, 23.3], [1.42, 5.83, 23.21], [5.55, 7.89, 24.69], [0.01, 3.92, 24.44], [2.75, 5.94, 24.68], [2.75, 1.93, 24.68], [2.65, 7.86, 24.6], [3.09, 3.88, 24.69], [1.32, 5.52, 25.86], [1.3, 2.3, 25.86], [2.04, 2.06, 46.94], [2.04, 5.74, 46.95], [2.8, 7.87, 46.39], [4.94, 3.9, 46.51], [0.15, 5.78, 45.99], [0.15, 2.03, 45.99], [0.5, 7.87, 45.93], [2.82, 3.91, 45.79], [3.93, 1.43, 44.81], [3.94, 6.38, 44.81], [1.04, 2.36, 44.13], [1.04, 5.45, 44.13], [5.48, 7.87, 43.39], [3.52, 3.9, 43.32], [2.84, 5.88, 42.98], [2.84, 1.93, 42.98], [2.13, 7.87, 42.66], [0.12, 3.9, 42.55], [4.56, 1.44, 41.75], [4.56, 6.37, 41.75], [1.77, 2.41, 41.09], [1.77, 5.4, 41.09], [2.92, 7.87, 40.25], [4.93, 3.9, 40.2], [0.04, 5.88, 39.88], [0.04, 1.92, 39.88], [0.72, 7.87, 39.56], [2.73, 3.9, 39.51], [3.88, 1.44, 38.67], [3.88, 6.37, 38.67], [1.09, 2.4, 38.01], [1.09, 5.4, 38.01], [5.52, 7.87, 37.17], [3.51, 3.9, 37.12], [2.82, 5.89, 36.8], [2.82, 1.92, 36.8], [2.14, 7.87, 36.48], [0.13, 3.9, 36.43], [4.56, 1.44, 35.59], [4.56, 6.37, 35.59], [1.77, 2.41, 34.93], [1.77, 5.4, 34.93], [2.92, 7.87, 34.09], [4.93, 3.9, 34.04], [0.04, 5.88, 33.72], [0.04, 1.92, 33.72], [0.72, 7.87, 33.39], [2.73, 3.9, 33.34], [3.88, 1.44, 32.5], [3.88, 6.37, 32.5], [1.08, 2.38, 31.85], [1.09, 5.43, 31.85], [5.53, 7.87, 31.0], [3.5, 3.9, 30.95], [2.83, 5.89, 30.64], [2.82, 1.91, 30.64], [2.15, 7.87, 30.26], [0.13, 3.91, 30.26], [4.54, 1.46, 29.42], [4.54, 6.35, 29.42], [1.76, 2.39, 28.81], [1.76, 5.42, 28.81], [2.89, 7.87, 27.87], [5.01, 3.91, 27.85], [0.05, 5.91, 27.59], [0.05, 1.91, 27.59], [0.7, 7.87, 27.38], [2.76, 3.91, 27.23], [3.88, 1.67, 26.29], [3.9, 6.12, 26.29]], "largest_force_eV_per_A": 0.057}, "notes_on_the_results": {"warnings": ["BaSrTi₂O₆'s bare levels, and so the dipole, are those of its partly filled plane, and may be far from a real surface's. So may the line-up, where the crystals hardly bond.", "In the slab of LaLuO₃, the elements' potentials have shifted from the bulk's by amounts that differ by 0.31 eV, and their mean places its edges.", "The joined cell has rearranged, moving an atom of O in BaSrTi₂O₆ by 2.9 Å, and another search could end elsewhere."]}, "run_times": ["structure search with the learned potential PET-MAD and D3 (140 atoms): 264 s on 16 vCPUs (Intel Xeon).", "r²SCAN+rVV10 potentials and edges of a bulk crystal in our DFT code (10 atoms): 10 s on 16 vCPUs (AMD EPYC).", "HSE06 band edges of a bulk crystal in our DFT code (10 atoms): 11 s on 16 vCPUs (AMD EPYC).", "r²SCAN+rVV10 potentials and edges of a bulk crystal in our DFT code (20 atoms): 13 s on 16 vCPUs (AMD EPYC).", "HSE06 band edges of a bulk crystal in our DFT code (20 atoms): 108 s on 60 vCPUs (AMD EPYC).", "r²SCAN+rVV10 relaxation of a slab in our DFT code, 2 runs (70 to 140 atoms): 249 to 1,313 s each on 16 vCPUs (AMD EPYC).", "r²SCAN+rVV10 single point of a slab in our DFT code, 2 runs (70 to 140 atoms): 285 to 396 s each on 16 vCPUs (AMD EPYC, Intel Xeon).", "r²SCAN+rVV10 relaxation of a slab in our DFT code (70 atoms): 91 s on 16 vCPUs (Intel Xeon).", "r²SCAN+rVV10 single point of a slab in our DFT code (70 atoms): 72 s on 16 vCPUs (Intel Xeon)."]}